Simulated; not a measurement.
{"formula": "FeTaTe5", "space_group": "Cmcm", "property": "magnetic ground state among collinear orders", "method": {"name": "r²SCAN+rVV10", "program": "dft", "known_error": "On metals of V to Ni other than oxides and halides in our tests, it told rightly whether a magnet has a net moment or is an antiferromagnet in 82 of 96, made strong magnets' net moments 14% too large on average, and gave moments to 13 of 22 that have no magnetic order. Its competing phases and elements may have used any of our builds. Put on one zero, their energies agreed within 0.13 meV per atom in nine of ten, but about one magnetic run in fifty ended in another state."}, "notes": ["The moments are spins alone, and a site's is that within a sphere whose radius is about 0.4 of its atom's shortest bond.", "A label such as Te1 counts that element's sites, in the structure's order.", "The values with spin–orbit coupling rest on a further run, with no atom moved and the spins started along c. All the others leave it out.", "Plain r²SCAN's moments in the antiferromagnetic metals that we tested were about right where the measured ones are large, but 1 to 2 μB too high where those are about 2 μB or less. Plain r²SCAN also gives moments, small or large, to many metals that have no magnetic order."], "caution": "Some of these results are doubtful; see the notes after them.", "structure": {"cell": {"a": 3.645, "b": 13.445, "c": 15.42}, "sites": [["Fe", "4a", 0, 0, 0], ["Ta", "4c", 0, 0.4836, 0.25], ["Te", "4c", 0, 0.8252, 0.25], ["Te", "8f", 0, 0.0968, 0.1461], ["Te", "8f", 0, 0.3892, 0.0752]], "relaxed_in": "r²SCAN+rVV10", "starting_structure": "a guess, made by putting other elements into another crystal's structure, and relaxing or resizing it with learned potentials"}, "values": {"magnetic_order": "antiferromagnetic", "kind_of_order_is_decided_in_this_method": false, "net_moment_μB_per_formula_unit": 0.0, "site_moments_μB": {"Fe": [2.21, -2.21], "Ta": [0.05, -0.05], "Te1": [0.04, -0.04], "Te2": [0.04, -0.04], "Te3": [0.05, -0.05]}, "with_spin_orbit": {"sizes_of_spin_moments_μB": {"Fe": 2.43}}, "without_it_on_the_same_k_points": {"sizes_of_spin_moments_μB": {"Fe": 2.43}}, "list_of_orders": [{"order": "the ground state's order (spins opposed in none of the Fe–Fe pairs at 3.65 Å, all at 6.96 Å and none at 7.71 Å)", "energy_meV_per_magnetic_atom": -6.7}, {"order": "spins opposed in none of the Fe–Fe pairs at 3.65 Å, all at 6.96 Å and half at 7.71 Å", "energy_meV_per_magnetic_atom": -4.5}, {"order": "spins opposed in none of the Fe–Fe pairs at 3.65 Å, none at 6.96 Å and half at 7.71 Å", "energy_meV_per_magnetic_atom": -2.2}, {"order": "parallel spins", "energy_meV_per_magnetic_atom": 0}, {"order": "spins opposed in all of the Fe–Fe pairs at 3.65 Å, half at 6.96 Å and none at 7.71 Å", "energy_meV_per_magnetic_atom": 37}]}, "ground_state": {"method": "r²SCAN+rVV10", "program": "dft", "energy_above_hull_meV_per_atom": 30}, "notes_on_the_results": {"notes": ["By their coarse meshes of k-points, the list's energies can be several meV off.", "The magnetic order is undecided, since the lowest states are too close to rank with confidence. One of them has a net moment of 1.9 μB per formula unit, and the values are for another. Spins are parallel out to 3.64 Å, and opposed in all of the Fe–Fe pairs at 6.97 Å and in none at 7.29 Å. The spins form alternating (010) layers, 6.7 Å apart.", "This is the lowest state found from 16 collinear starts. The list's distances and energies, per Fe, are from rougher runs with fewer k-points, on the structure relaxed from parallel spins. With the two compared states relaxed and with the full k-points, this state lies 3.7 meV per Fe below parallel spins. The list leaves out further states, from +21 up."]}}